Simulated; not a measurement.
{"material": "CaZn5", "structure_type": "space group P6/mmm", "space_group": "P6/mmm (191)", "method": "Plane-wave PAW DFT, on a perfect, fully ordered crystal. r²SCAN, PBEsol and RPBE each relaxed it at 0 K within its space group, and searched its primitive cell for a lower electronic or magnetic state. Each keeps its own lattice. The main method is r²SCAN, whose lattice and moments any further method takes, with no such search. Spin–orbit coupling is left out unless it's named. The values are thermal means at 295 K over the interpolated bands' Fermi surface, of both spins. ρλ is the resistivity times the mean free path if every state has the same path, and at equal specularity and reflection a lower one usually means that walls and grain boundaries cost less. Its mean is that of the mean conductivity. The ballistic conductance is per area of the named plane. Sheets are counted in the double-zone scheme where the space group sticks bands together. A separate HSE06 run did search for a lower state, and the doubts give its result. These values have no lab check of their own.", "conventional_cell_by_method": {"r²SCAN": {"a_A": 5.3158, "c_A": 4.1746}, "PBEsol": {"a_A": 5.2796, "c_A": 4.1569}, "RPBE": {"a_A": 5.4814, "c_A": 4.2957}}, "primitive_cell_in_r²SCAN": {"vectors_A": [[5.3158, 0.0, 0.0], [-2.6579, 4.6036, 0.0], [0.0, 0.0, 4.1746]], "fractional_sites": [["Ca", 0.0, 0.0, 0.0], ["Zn", 0.3333, 0.6667, 0.0], ["Zn", 0.6667, 0.3333, 0.0], ["Zn", 0.5, 0.0, 0.5], ["Zn", 0.0, 0.5, 0.5], ["Zn", 0.5, 0.5, 0.5]]}, "by_method": {"r²SCAN": {"rho_lambda_1e-16_ohm_m2": {"along a": 12.5, "along c": 11.1, "mean": 12.0}, "ballistic_conductance_1e15_S_m2": {"(0001)": 0.571, "(10-10)": 0.56, "(11-20)": 0.589, "(10-11)": 0.655, "mean over all planes": 0.625}, "area_of_both_spins_per_A2": 25.5, "mean_speed_1e5_m_s": 9.72, "states_per_eV_and_atom": 0.307}, "PBEsol": {"rho_lambda_1e-16_ohm_m2": {"along a": 12.2, "along c": 10.9, "mean": 11.7}, "ballistic_conductance_1e15_S_m2": {"(0001)": 0.585, "(10-10)": 0.577, "(11-20)": 0.606, "(10-11)": 0.671, "mean over all planes": 0.64}, "area_of_both_spins_per_A2": 26.1, "mean_speed_1e5_m_s": 9.24, "states_per_eV_and_atom": 0.327}, "RPBE": {"rho_lambda_1e-16_ohm_m2": {"along a": 12.8, "along c": 10.9, "mean": 12.1}, "ballistic_conductance_1e15_S_m2": {"(0001)": 0.586, "(10-10)": 0.555, "(11-20)": 0.582, "(10-11)": 0.653, "mean over all planes": 0.619}, "area_of_both_spins_per_A2": 25.2, "mean_speed_1e5_m_s": 9.15, "states_per_eV_and_atom": 0.359}, "r²SCAN with spin–orbit coupling": {"rho_lambda_1e-16_ohm_m2": {"along a": 12.5, "along c": 11.1, "mean": 12.0}, "ballistic_conductance_1e15_S_m2": {"(0001)": 0.569, "(10-10)": 0.56, "(11-20)": 0.589, "(10-11)": 0.653, "mean over all planes": 0.624}, "area_of_both_spins_per_A2": 25.4, "mean_speed_1e5_m_s": 9.7, "states_per_eV_and_atom": 0.307}, "LAK": {"rho_lambda_1e-16_ohm_m2": {"along a": 12.6, "along c": 11.4, "mean": 12.1}, "ballistic_conductance_1e15_S_m2": {"(0001)": 0.552, "(10-10)": 0.557, "(11-20)": 0.586, "(10-11)": 0.645, "mean over all planes": 0.617}, "area_of_both_spins_per_A2": 25.2, "mean_speed_1e5_m_s": 9.85, "states_per_eV_and_atom": 0.299}, "TASK": {"rho_lambda_1e-16_ohm_m2": {"along a": 12.8, "along c": 11.2, "mean": 12.2}, "ballistic_conductance_1e15_S_m2": {"(0001)": 0.56, "(10-10)": 0.55, "(11-20)": 0.579, "(10-11)": 0.643, "mean over all planes": 0.614}, "area_of_both_spins_per_A2": 25.0, "mean_speed_1e5_m_s": 10.5, "states_per_eV_and_atom": 0.279}, "HSE06": {"rho_lambda_1e-16_ohm_m2": {"along a": 12.4, "along c": 11.2, "mean": 12.0}, "ballistic_conductance_1e15_S_m2": {"(0001)": 0.564, "(10-10)": 0.566, "(11-20)": 0.595, "(10-11)": 0.656, "mean over all planes": 0.627}, "area_of_both_spins_per_A2": 25.6, "mean_speed_1e5_m_s": 10.8, "states_per_eV_and_atom": 0.279}}, "mean_rho_lambda": {"range_across_methods_as_percent_of_their_mean": 4.1, "over_copper's_in_the_same_functional": {"r²SCAN": 1.83, "PBEsol": 1.8, "RPBE": 1.75, "r²SCAN with spin–orbit coupling": 1.83, "LAK": 1.84, "TASK": 1.86, "HSE06": 1.82}}, "sheets_in_r²SCAN_at_0_K_with_at_least_1_percent_of_the_area": [{"copies": 1, "form": "open", "percent_of_the_area": 46.0, "mean_speed_1e5_m_s": 7.74}, {"copies": 1, "form": "open", "percent_of_the_area": 45.0, "mean_speed_1e5_m_s": 11.6}, {"copies": 2, "form": "closed, around holes", "percent_of_the_area": 6.0, "mean_speed_1e5_m_s": 9.23}, {"copies": 2, "form": "closed, around holes", "percent_of_the_area": 2.5, "mean_speed_1e5_m_s": 11.2}], "percent_of_the_projected_states_within_0.1_eV_of_the_Fermi_level_in_r²SCAN": {"Ca s": 5, "Ca p": 3, "Ca d": 17, "Zn s": 14, "Zn p": 58, "Zn d": 2}, "notes_on_the_results": {"doubts": ["In HSE06 the program warned of a possible lower state, with a gap or unpaired spins, though true metals can get that warning too. A search of the primitive cell found none."]}, "run_times": ["r²SCAN relaxation of the crystal, with a search for lower electronic states, in the DFT code (6 atoms): 48 s on 32 vCPUs (AMD EPYC 9755).", "PBEsol relaxation of the crystal, with a search for lower electronic states, in the DFT code (6 atoms): 20 s on 32 vCPUs (AMD EPYC).", "RPBE relaxation of the crystal, with a search for lower electronic states, in the DFT code (6 atoms): 36 s on 32 vCPUs (Intel Xeon).", "r²SCAN Fermi surface, in the DFT code (6 atoms): 25 s on 16 vCPUs (AMD EPYC 9755).", "PBEsol Fermi surface, in the DFT code (6 atoms): 12 s on 16 vCPUs (Intel Xeon 6975P-C).", "RPBE Fermi surface, in the DFT code (6 atoms): 19 s on 16 vCPUs (Intel Xeon).", "r²SCAN with spin–orbit coupling Fermi surface, in the DFT code (6 atoms): 39 s on 16 vCPUs (Intel Xeon).", "LAK Fermi surface, in the DFT code (6 atoms): 20 s on 16 vCPUs (Intel Xeon 6975P-C).", "TASK Fermi surface, in the DFT code (6 atoms): 16 s on 16 vCPUs (Intel Xeon 6975P-C).", "HSE06 Fermi surface, in the DFT code (6 atoms): 20 s on 16 vCPUs (Intel Xeon 6975P-C).", "HSE06 Fermi surface after a search for lower electronic states, in the DFT code (6 atoms): 123 s on 16 vCPUs (Intel Xeon 6975P-C)."]}